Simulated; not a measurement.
{"material": "P6₃/mmc MoSe₂(0001) on Pnma LaGaO₃(110)", "family": "junctions of semiconductors and insulators", "design": {"substrate": "LaGaO3", "film": "MoSe2", "fit": 1}, "method": "One abrupt interface between two stoichiometric slabs in vacuum, at 0 K, with the film strained to the substrate. Indices are on the axes of each space group's standard setting. Each crystal was relaxed beforehand in r²SCAN+rVV10 in VASP. The learned potential PET-MAD ranked its faces and endings, and with D3 chose the arrangement, and but for magnetic metals and some other magnets set the film's thinning and inner displacements and each slab's far face, which DFT holds as they are. r²SCAN+rVV10 in our DFT code (PAW, 480 eV, dipole correction) relaxed up to 6 Å on each side of the interface, and the same atoms of each slab alone, for up to three pairs of endings. The values are those of the pair with the highest work of separation less the cost of its two cuts, which is the potential's less what the bare slabs gain in DFT. Band edges are those of the unstrained bulk crystals in HSE06, plus any spin–orbit shift from r²SCAN in VASP, lined up by the atoms' potentials in each slab's middle, and followed to the interface along any field there.", "check_against_measurements": {"summary": "The valence offsets were compared with published measurements on 103 pairs, whatever face was measured, and the conduction offsets on 40, many of them derived from measured gaps. They were 0.91 and 0.93 eV off (root mean square). Half of the valence offsets were within 0.38 eV, but 19 missed by over 1 eV, and the worst by 3.9 eV. Sorted afterwards, those with a face that is said to be made neutral by a partly filled plane, or with a warning of a field, did no better than predicting no change, and those with a gap of over 6 eV were about 1.2 eV off. The work and the dipole are unchecked. About a fifth of the library was added after this comparison: most of its magnets, ordered alloys and semimetals, every crystal of over 24 atoms, and those with Pr, Nd or a noble gas.", "properties": {"valence offset": {"bar": "missed, with a mean error in a change of 0.92 eV, against a bar of 0.35 and 1.76 for predicting no change", "least_change_taken_as_resolved": "0.95 eV"}, "conduction offset": {"bar": "missed, with a mean error in a change of 0.70 eV, against a bar of 0.35 and 1.42 for predicting no change", "least_change_taken_as_resolved": "0.95 eV"}}}, "warnings": ["Nothing tests how far the two crystals would react in time, or whether this interface could be grown. Other faces, endings or oxygen contents can give very different values."], "caution": "Some of these results are doubtful; see the notes after them.", "substrate": {"formula": "LaGaO3", "space_group": "Pnma", "lattice_lengths_A": [5.491, 7.771, 5.51], "face": "(110)", "cells_in_the_ending": 1, "outer_planes_before_relaxing": "LaO₂, O at 0.3 Å, Ga₂ at 1.2 Å, LaO₃ at 2.2 Å (the cut goes through a plane of La₂O₅, and leaves it partly filled, with LaO₂)", "on_the_relaxed_bare_face": "each element's outermost atom lies at a depth of 0.0 Å for O, 0.0 Å for La and 1.0 Å for Ga", "hse06_gap_eV": 5.5, "r2scan_rvv10_gap_without_spin_orbit_coupling_eV": 4.46, "spin_orbit_coupling_included": true, "bare_ionisation_energy_eV": 7.04, "bare_electron_affinity_eV": 1.53}, "film": {"formula": "MoSe2", "space_group": "P6_3/mmc", "lattice_lengths_A": [3.31, 3.31, 13.126], "face": "(0001)", "cells_in_the_ending": 1, "outer_planes_before_relaxing": "Se, Mo at 1.7 Å", "on_the_relaxed_bare_face": "each element's outermost atom lies at a depth of 0.0 Å for Se and 1.7 Å for Mo", "note": "The lattice lengths are the unstrained crystal's, and the bare levels the strained film's.", "hse06_gap_eV": 1.4, "r2scan_rvv10_gap_without_spin_orbit_coupling_eV": 1.0, "spin_orbit_coupling_included": true, "bare_ionisation_energy_eV": 5.21, "bare_electron_affinity_eV": 3.81}, "fit": "6 cells of MoSe₂(0001) on 1 of LaGaO₃(110), with [1-100] along [001], in 52.4 Å² and 162 atoms; the film is strained by −3.9% and −4.2% in the plane and +2.5% along its normal", "values": {"valence_offset_eV": 1.87, "conduction_offset_eV": -2.24, "work_of_separation_J_per_m2": 0.38, "shortest_distance_across_A": 3.16, "interface_dipole_eV": 0.04, "alignment": "straddling (type I), with the lower conduction edge in MoSe₂ and the higher valence edge in MoSe₂"}, "standard_errors": {}, "definitions": {"valence_offset_eV": "The film's valence edge less the substrate's.", "conduction_offset_eV": "The film's conduction edge less the substrate's.", "work_of_separation_J_per_m2": "The energy to part the interface into two relaxed slabs, with the film still strained.", "shortest_distance_across_A": "The shortest distance between an atom of the substrate and one of the film.", "interface_dipole_eV": "How far joining raises the film's levels against the substrate's, from where a common vacuum level puts them."}, "search": ["the learned potential PET-MAD, with D3's dispersion, relaxed 48 placings of 3 pairs of endings, and has a work of separation of 0.46 J/m² for this one", "LaGaO₃ ends, before relaxing and in one cell of its face, in LaO₂, O at 0.3 Å, Ga₂ at 1.2 Å, LaO₃ at 2.2 Å (the cut goes through a plane of La₂O₅, and leaves it partly filled, with LaO₂)", "MoSe₂ ends, before relaxing and in one cell of its face, in Se, Mo at 1.7 Å"], "other_endings": ["in the same DFT with LaGaO₃ ending in LaO₂, O at 0.4 Å, Ga₂ at 1.2 Å, LaO₃ at 2.2 Å (the cut goes through a plane of La₂O₅, and leaves it partly filled, with LaO₂), which ranks 0.05 J/m² behind: valence offset +1.87 eV, conduction offset −2.24 eV, dipole +0.11 eV and work of separation 0.37 J/m², with a bare ionisation energy of 6.97 eV for LaGaO₃ and Se–O nearest across (its joined cell's furthest atom, of O, moved 0.91 Å)", "in the same DFT with LaGaO₃ ending in LaO, O₂ at 0.3 Å, Ga₂ at 1.4 Å, LaO₃ at 2.4 Å (the cut goes through a plane of LaO₃, and leaves it partly filled, with LaO), which ranks 0.07 J/m² behind: valence offset +1.88 eV, conduction offset −2.22 eV, dipole +0.02 eV and work of separation 0.37 J/m², with a bare ionisation energy of 7.07 eV for LaGaO₃ and Se–O nearest across (its joined cell's furthest atom, of O, moved 0.92 Å)"], "bonding": "shortest distance across 3.16 Å (Se–O, the film's atom first); contacts within 1.17 times their covalent radii and 0.7 Å of both atoms' shortest: Se–La 5.7 per nm² at 3.33–3.42 Å", "structure": {"cell_A": [[5.51, 0.0, 0.0], [0.0, 9.515, 0.0], [0.0, 0.0, 60.48]], "symbols": "O O La O Ga Ga O La O O O O La O Ga Ga O La O O O O La O Ga Ga O La O O O O La O Ga Ga O La O O O O La O Ga Ga O La O O O O La O Ga Ga O La O O O O La O Ga Ga O La O O O O La O Ga Ga O La O O O O La O Ga Ga O La O O Se Mo Se Se Mo Se Se Mo Se Se Mo Se Se Mo Se Se Mo Se Se Mo Se Se Mo Se Se Mo Se Se Mo Se Se Mo Se Se Mo Se Se Mo Se Se Mo Se Se Mo Se Se Mo Se Se Mo Se Se Mo Se Se Mo Se Se Mo Se Se Mo Se Se Mo Se Se Mo Se Se Mo Se", "substrate_atoms": 90, "positions_from_the_learned_potential_A": [[1.87, 9.0, 7.29], [5.1, 1.42, 7.08], [2.83, 1.56, 7.18], [1.74, 3.72, 7.21], [2.76, 4.68, 8.33], [0.24, 0.06, 8.14], [4.14, 5.79, 8.76], [2.73, 7.88, 9.19], [1.26, 1.2, 9.31], [3.32, 3.13, 9.27], [0.29, 8.03, 9.31], [3.96, 0.41, 9.29], [0.16, 3.27, 9.21], [1.48, 5.42, 9.51], [5.45, 6.35, 10.26], [2.82, 1.59, 10.41], [4.01, 7.24, 11.23], [5.48, 9.44, 11.38], [1.57, 2.73, 11.46], [5.13, 4.72, 11.36], [2.39, 0.01, 11.53], [4.3, 2.03, 11.58], [2.72, 4.86, 11.63], [1.24, 6.99, 11.72], [2.76, 7.94, 12.59], [0.0, 3.18, 12.59], [4.28, 8.88, 13.43], [2.78, 1.53, 13.62], [1.23, 4.29, 13.67], [3.14, 6.33, 13.67], [0.38, 1.63, 13.76], [3.99, 3.66, 13.76], [0.03, 6.42, 13.81], [1.52, 8.58, 14.0], [0.0, 0.01, 14.84], [2.76, 4.77, 14.84], [3.99, 0.95, 15.67], [5.48, 3.11, 15.86], [1.52, 5.88, 15.91], [5.13, 7.91, 15.92], [2.37, 3.21, 16.0], [4.28, 5.24, 16.0], [2.73, 8.01, 16.06], [1.23, 0.65, 16.24], [2.76, 1.59, 17.08], [0.0, 6.35, 17.08], [4.28, 2.54, 17.91], [2.78, 4.69, 18.1], [1.23, 7.46, 18.15], [3.14, 9.49, 18.16], [0.38, 4.79, 18.24], [3.99, 6.82, 18.25], [0.03, 0.08, 18.3], [1.52, 2.24, 18.48], [0.0, 3.18, 19.32], [2.76, 7.94, 19.32], [3.99, 4.12, 20.16], [5.48, 6.28, 20.34], [1.52, 9.05, 20.4], [5.13, 1.56, 20.4], [2.37, 6.38, 20.48], [4.28, 8.41, 20.49], [2.73, 1.66, 20.54], [1.23, 3.82, 20.73], [2.76, 4.77, 21.56], [5.5, 0.01, 21.6], [4.28, 5.71, 22.42], [2.79, 7.85, 22.54], [1.21, 1.17, 22.58], [3.12, 3.18, 22.63], [0.39, 7.99, 22.81], [3.92, 0.46, 22.68], [0.03, 3.27, 22.77], [1.52, 5.47, 22.94], [0.06, 6.35, 23.9], [2.69, 1.6, 23.75], [4.02, 7.25, 24.66], [5.36, 9.43, 24.99], [1.56, 2.78, 24.87], [5.22, 4.66, 24.84], [2.21, 0.04, 24.86], [4.25, 1.99, 24.81], [2.79, 4.81, 24.97], [1.36, 6.89, 25.44], [2.75, 8.0, 25.84], [5.29, 3.1, 25.99], [3.79, 8.96, 26.94], [2.7, 1.6, 27.0], [0.4, 1.64, 26.97], [3.69, 3.67, 26.87], [0.0, 6.18, 53.4], [4.6, 4.6, 51.7], [0.01, 6.18, 50.0], [4.6, 4.6, 46.69], [0.01, 6.18, 44.98], [4.6, 4.6, 43.28], [0.01, 6.18, 39.97], [4.6, 4.6, 38.26], [0.01, 6.18, 36.56], [4.58, 4.62, 33.24], [5.5, 6.21, 31.54], [4.59, 4.63, 29.84], [0.0, 9.35, 53.4], [4.6, 7.77, 51.7], [0.01, 9.35, 50.0], [4.6, 7.77, 46.69], [0.01, 9.36, 44.98], [4.6, 7.77, 43.28], [0.01, 9.35, 39.97], [4.6, 7.77, 38.26], [0.01, 9.35, 36.56], [4.59, 7.8, 33.24], [5.5, 9.38, 31.54], [4.59, 7.79, 29.84], [2.76, 7.77, 53.4], [1.84, 6.18, 51.7], [2.76, 7.77, 50.0], [1.85, 6.18, 46.69], [2.77, 7.77, 44.98], [1.85, 6.18, 43.28], [2.76, 7.77, 39.97], [1.84, 6.18, 38.26], [2.76, 7.77, 36.56], [1.83, 6.22, 33.24], [2.76, 7.79, 31.54], [1.83, 6.22, 29.83], [0.0, 3.01, 53.4], [4.6, 1.42, 51.7], [0.01, 3.01, 50.0], [4.6, 1.43, 46.69], [0.01, 3.01, 44.98], [4.6, 1.43, 43.28], [0.01, 3.01, 39.97], [4.6, 1.42, 38.26], [0.01, 3.01, 36.56], [4.58, 1.45, 33.24], [5.49, 3.04, 31.55], [4.58, 1.45, 29.85], [2.76, 1.42, 53.4], [1.84, 9.35, 51.7], [2.76, 1.42, 50.0], [1.85, 9.36, 46.69], [2.77, 1.43, 44.98], [1.85, 9.36, 43.28], [2.76, 1.42, 39.97], [1.84, 9.35, 38.26], [2.76, 1.42, 36.56], [1.83, 9.37, 33.23], [2.75, 1.44, 31.55], [1.82, 9.37, 29.85], [2.76, 4.6, 53.4], [1.84, 3.01, 51.7], [2.76, 4.6, 50.0], [1.85, 3.01, 46.69], [2.77, 4.6, 44.98], [1.85, 3.01, 43.28], [2.76, 4.6, 39.97], [1.84, 3.01, 38.26], [2.76, 4.6, 36.56], [1.83, 3.04, 33.23], [2.76, 4.63, 31.54], [1.82, 3.05, 29.86]], "relaxed_positions_A": [[1.87, 9.0, 7.29], [5.1, 1.42, 7.08], [2.83, 1.56, 7.18], [1.74, 3.72, 7.21], [2.76, 4.68, 8.33], [0.24, 0.06, 8.14], [4.14, 5.79, 8.76], [2.73, 7.88, 9.19], [1.26, 1.2, 9.31], [3.32, 3.13, 9.27], [0.29, 8.03, 9.31], [3.96, 0.41, 9.29], [0.16, 3.27, 9.21], [1.48, 5.42, 9.51], [5.45, 6.35, 10.26], [2.82, 1.59, 10.41], [4.01, 7.24, 11.23], [5.48, 9.44, 11.38], [1.57, 2.73, 11.46], [5.13, 4.72, 11.36], [2.39, 0.01, 11.53], [4.3, 2.03, 11.58], [2.72, 4.86, 11.63], [1.24, 6.99, 11.72], [2.76, 7.94, 12.59], [0.0, 3.18, 12.59], [4.28, 8.88, 13.43], [2.78, 1.53, 13.62], [1.23, 4.29, 13.67], [3.14, 6.33, 13.67], [0.38, 1.63, 13.76], [3.99, 3.66, 13.76], [0.03, 6.42, 13.81], [1.52, 8.58, 14.0], [0.0, 0.01, 14.84], [2.76, 4.77, 14.84], [3.99, 0.95, 15.67], [5.48, 3.11, 15.86], [1.52, 5.88, 15.91], [5.13, 7.91, 15.92], [2.37, 3.21, 16.0], [4.28, 5.24, 16.0], [2.73, 8.01, 16.06], [1.23, 0.65, 16.24], [2.76, 1.59, 17.08], [0.0, 6.35, 17.08], [4.28, 2.54, 17.91], [2.78, 4.69, 18.1], [1.23, 7.46, 18.15], [3.14, 9.49, 18.16], [0.38, 4.79, 18.24], [3.99, 6.82, 18.25], [0.03, 0.08, 18.3], [1.52, 2.24, 18.48], [0.0, 3.18, 19.32], [2.76, 7.94, 19.32], [3.99, 4.12, 20.16], [5.48, 6.28, 20.34], [1.52, 9.05, 20.4], [5.13, 1.56, 20.4], [2.37, 6.38, 20.48], [4.28, 8.41, 20.49], [2.73, 1.66, 20.54], [1.23, 3.82, 20.73], [2.76, 4.77, 21.56], [5.5, 0.01, 21.59], [4.27, 5.71, 22.43], [2.78, 7.85, 22.54], [1.2, 1.16, 22.6], [3.11, 3.17, 22.63], [0.39, 7.98, 22.81], [3.93, 0.45, 22.69], [0.02, 3.27, 22.76], [1.52, 5.46, 22.95], [0.05, 6.34, 23.89], [2.69, 1.6, 23.75], [4.03, 7.27, 24.66], [5.37, 9.44, 24.96], [1.55, 2.79, 24.89], [5.21, 4.67, 24.84], [2.22, 0.04, 24.88], [4.25, 1.98, 24.82], [2.78, 4.82, 24.99], [1.37, 6.9, 25.42], [2.76, 8.0, 25.84], [5.3, 3.1, 25.98], [3.76, 8.96, 26.97], [2.7, 1.59, 27.01], [0.39, 1.65, 26.99], [3.7, 3.66, 26.88], [-0.01, 6.22, 53.36], [4.58, 4.64, 51.65], [-0.01, 6.22, 49.96], [4.58, 4.64, 46.64], [-0.01, 6.22, 44.94], [4.58, 4.64, 43.24], [-0.01, 6.22, 39.92], [4.58, 4.64, 38.22], [-0.01, 6.22, 36.52], [4.57, 4.65, 33.25], [5.49, 6.24, 31.54], [4.57, 4.66, 29.83], [-0.01, 9.39, 53.36], [4.58, 7.81, 51.65], [-0.01, 9.39, 49.96], [4.58, 7.81, 46.64], [-0.01, 9.4, 44.94], [4.58, 7.81, 43.24], [-0.01, 9.39, 39.92], [4.58, 7.81, 38.22], [-0.01, 9.39, 36.52], [4.57, 7.82, 33.25], [5.48, 9.4, 31.54], [4.57, 7.81, 29.83], [2.74, 7.81, 53.36], [1.82, 6.22, 51.65], [2.74, 7.81, 49.96], [1.83, 6.22, 46.64], [2.75, 7.81, 44.94], [1.83, 6.22, 43.24], [2.74, 7.81, 39.92], [1.82, 6.22, 38.22], [2.74, 7.81, 36.52], [1.82, 6.24, 33.24], [2.74, 7.82, 31.53], [1.81, 6.24, 29.83], [-0.01, 3.05, 53.36], [4.58, 1.46, 51.65], [-0.01, 3.05, 49.96], [4.58, 1.47, 46.64], [-0.01, 3.05, 44.94], [4.58, 1.47, 43.24], [-0.01, 3.05, 39.92], [4.58, 1.46, 38.22], [-0.01, 3.05, 36.52], [4.56, 1.48, 33.24], [5.47, 3.07, 31.54], [4.56, 1.48, 29.84], [2.74, 1.46, 53.36], [1.82, 9.39, 51.65], [2.74, 1.46, 49.96], [1.83, 9.4, 46.64], [2.75, 1.47, 44.94], [1.83, 9.4, 43.24], [2.74, 1.46, 39.92], [1.82, 9.39, 38.22], [2.74, 1.46, 36.52], [1.81, 9.4, 33.24], [2.72, 1.48, 31.54], [1.8, 9.4, 29.84], [2.74, 4.64, 53.36], [1.82, 3.05, 51.65], [2.74, 4.64, 49.96], [1.83, 3.05, 46.64], [2.75, 4.64, 44.94], [1.83, 3.05, 43.24], [2.74, 4.64, 39.92], [1.82, 3.05, 38.22], [2.74, 4.64, 36.52], [1.81, 3.07, 33.24], [2.74, 4.66, 31.54], [1.8, 3.08, 29.85]], "largest_force_eV_per_A": 0.009}, "notes_on_the_results": {"warnings": ["LaGaO₃'s bare levels, and so the dipole, are those of its partly filled plane, and may be far from a real surface's. So may the line-up, where the crystals hardly bond.", "In the slab of MoSe₂, the elements' potentials have shifted from the bulk's by amounts that differ by 0.25 eV, and their mean places its edges."]}, "run_times": ["structure search with the learned potential PET-MAD and D3 (162 atoms): 423 s on 16 vCPUs (AMD EPYC).", "r²SCAN+rVV10 potentials and edges of a bulk crystal in our DFT code, 2 runs (6 to 20 atoms): 5 to 6 s each on 16 vCPUs (AMD EPYC).", "HSE06 band edges of a bulk crystal in our DFT code (20 atoms): 12 s on 60 vCPUs (AMD EPYC).", "HSE06 band edges of a bulk crystal in our DFT code (6 atoms): 9 s on 16 vCPUs (AMD EPYC).", "r²SCAN+rVV10 relaxation of a slab in our DFT code, 7 runs (72 to 162 atoms): 62 to 3,021 s each on 16 vCPUs (AMD EPYC, Intel Xeon).", "r²SCAN+rVV10 single point of a slab in our DFT code, 7 runs (72 to 162 atoms): 16 to 398 s each on 16 vCPUs (AMD EPYC, Intel Xeon)."]}